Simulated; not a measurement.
{"reaction": "InCl3 + GeH4 → InHCl2 + GeH3Cl", "what": "Exchange of ligands in the gas: Cl on In changes places with H on the Ge of GeH4.", "about": "One reaction of two uncharged molecules in the gas. The first is a precursor for atomic layer or chemical vapour deposition, a fragment of one or the product of its earlier exchanges, and the other a co-reactant, etchant, by-product or radical that it may meet. Such reactions run where doses overlap, and are only analogues of those on a surface. The reaction was listed by rule, so the same pair may react faster in another way, and its molecules may never have been made. Each is taken as a monomer, though some, such as BH3 and many of Al's, dimerise. Formulas show which atoms are joined, and no multiple bonds.", "method": {"program": "PySCF 2.15.1, in Gaussian basis sets with density fitting. Elements beyond Kr have scalar-relativistic core potentials, and lighter ones no relativity.", "search": "The learned potential OrbMol-v2 searched each molecule's shapes, conformers and spins. It sought the path from random guesses with the bonds half made, and by drawing the free molecules together, and followed each saddle down on both sides. Isomers of one complex are taken to interconvert freely.", "structures": "The lowest few forms of each molecule and the lowest path's saddles were relaxed in ωB97X-D3(BJ), in def2-TZVP with def2-SVP on C and H. So were that path's intermediates, and the reactants' complex and the deepest one where the potential binds them by over 34 kJ/mol, in one whole spin. That functional also gave the harmonic vibrations (by finite differences), the dipoles, the Mayer bond orders and the Hirshfeld charges, whose free atoms are spherical, spin-restricted Hartree–Fock ones.", "energies": "Single points on those structures in def2-TZVPD, with no counterpoise correction. ωB97M-V is the main method, and each molecule has the spin that is lowest in it. Open shells are unrestricted, and so is a singlet saddle, pair's complex or molecule with a partly filled d shell, where ωB97X-D3(BJ) finds that lower. Those states were tested for stability only in that functional, from which the others start. The d⁰ molecules of Cr, Ru and Os were tested too, unless a doubt says otherwise, but are taken as open shells only where all four functionals prefer that by 8 kJ/mol or more, since exact exchange favours it. Other singlet molecules are restricted and untested. r²SCAN has no exact exchange, and usually puts barriers too low. Spin–orbit coupling is left out, but for the levels of free O, OH and halogen atoms, which are from separate first-order PBE0 runs in our DFT code.", "CCSD(T)": "On restricted Hartree–Fock orbitals with a frozen core, in def2-TZVPP, plus MP2's change on going to def2-QZVPP. It isn't extrapolated to a complete basis. Transition metals' outer s and p shells, and the d shells of Ga to Br and In to I, are correlated in these valence bases with no counterpoise correction, which overbinds their saddles and complexes (by up to 26 kJ/mol, or 39%, in a few tests in MP2).", "thermal_terms": "Ideal gases at 1 bar, of rigid rotors with unscaled harmonic vibrations, each in one conformer. The entropy of modes under about 100 cm⁻¹ is damped by Grimme's formula. All the methods share these terms.", "rates": "Transition-state theory from the free reactants over each saddle, with Eckart's tunnelling. That is in series with their meeting, as hard spheres 5 Å across, and with the products' parting, by detailed balance with such a meeting (or for a single product, with its falling apart at kT/h). They're forward rates, in the limit of high pressure, with any complex in a steady state. An error of 10 kJ/mol changes one eightfold at 300 °C. The shared entropies' error can be tenfold too, and isn't in the spread."}, "known_errors": ["Against measurements on small molecules, ωB97M-V missed three of our five marks. Its reaction enthalpies are off by 7 kJ/mol on average (8%) in 27 cases with no transition metal, which passed, and by 20 (24%) in 14 with one, which missed. Its 16 rates of abstraction are off threefold on average, which passed. Its 12 other rates are off twentyfold, and their changes between like cases by 106%, which missed. The worst are its only two of transition metals: Ti(NMe2)4 with NH3 is ten million times too slow, for no known reason, and Fe(CO)4 with H2, which changes spin, 20,000 times too fast. Its 20 activation energies are off by 7 kJ/mol (42%), which missed. In that order CCSD(T), which lacks that Ti case, is off by 6%, 16%, elevenfold, eightfold and 21%. Four more cases have no calculated rate. Nearly all the rates are of silanes and germanes, and none is of Mo, W, Ru, Rh or Ir, nor of an exchange between centres, a silylation, an addition to an oxo or a transfer of O.", "In 47 random cases with a rate, most of them small, a separate search from other random starts gave one over ten times higher in 1 (2%), by 300,000 times, and over ten times lower in 2.", "DFT refines only the potential's lowest saddle for a stage, unless that fails. "], "molecules": {"InCl3": {"spin": "singlet", "reacting_bonds": ["In–Cl 2.28 Å, order 1.06"], "charges_e": ["In +0.67"], "dipole_D": 0.01, "symmetry_number": 6}, "GeH4": {"spin": "singlet", "reacting_bonds": ["Ge–H 1.53 Å, order 0.96"], "charges_e": ["Ge +0.24"], "dipole_D": 0.0, "symmetry_number": 12}, "InHCl2": {"spin": "singlet", "reacting_bonds": ["In–H 1.69 Å, order 0.95"], "charges_e": ["In +0.62"], "dipole_D": 2.61, "symmetry_number": 2}, "GeH3Cl": {"spin": "singlet", "reacting_bonds": ["Ge–Cl 2.15 Å, order 1.01"], "charges_e": ["Ge +0.33"], "dipole_D": 2.04, "symmetry_number": 3}}, "reaction_enthalpy_at_298_K_kJ_mol": {"ωB97M-V": 20.5, "PW6B95-D3(BJ)": 22.3, "PBE0-D3(BJ)": 21.2, "r²SCAN-D4": 23.2, "CCSD(T)": 28.4, "range": "7.9 kJ/mol, 34% of their mean size", "signs": "agree"}, "of_which_zero_point_kJ_mol": -0.3, "reaction_entropy_at_298_K_J_mol_K": 22.5, "ωB97M-V_reaction_free_energy_at_1_bar_kJ_mol": {"100 °C": 11.7, "200 °C": 8.8, "300 °C": 5.8, "400 °C": 2.7}, "paths": [{"whole_spin": "singlet", "tries": 192, "path": "The lowest found. A lower one may exist.", "stages": [{"saddle_between": "the reactants' complex and the products' complex, by descents in DFT", "imaginary_mode_cm-1": "347i", "enthalpy_over_the_free_reactants_at_298_K_kJ_mol": {"ωB97M-V": 81.4, "PW6B95-D3(BJ)": 78.0, "PBE0-D3(BJ)": 73.1, "r²SCAN-D4": 73.6, "CCSD(T)": 83.9, "range": "10.8 kJ/mol, 14% of their mean size", "signs": "agree"}, "of_which_zero_point_kJ_mol": 3.1, "entropy_at_298_K_J_mol_K": -130.9, "parting": ["In–Cl 2.45 Å, order 0.57", "Ge–H 1.88 Å, order 0.38"], "forming": ["In–H 1.81 Å, order 0.53", "Ge–Cl 2.53 Å, order 0.48"], "other_bonds_between_the_two": ["In–Ge 3.18 Å, order 0.18"], "charge_on_the_first_reactants_atoms_e": -0.14, "structure_Å": "In 0.00 0.00 0.00; Cl -2.20 -0.90 -0.60; Cl -0.03 2.30 -0.12; Cl 0.91 -1.07 1.82; Ge -0.98 -1.12 -2.81; H -1.01 0.33 -3.28; H 0.18 -1.96 -3.37; H 0.40 -0.76 -1.59; H -2.26 -1.90 -3.14"}], "lowest_complexes_found": [{"what": "the products' complex", "enthalpy_over_the_free_reactants_at_298_K_kJ_mol": {"ωB97M-V": -28.0, "PW6B95-D3(BJ)": -23.1, "PBE0-D3(BJ)": -24.1, "r²SCAN-D4": -23.0, "range": "5.0 kJ/mol, 20% of their mean size", "signs": "agree"}, "entropy_at_298_K_J_mol_K": -121.4, "parting": ["In–Cl 2.67 Å, order 0.32", "Ge–H 5.10 Å, order 0.00"], "forming": ["In–H 1.69 Å, order 0.95", "Ge–Cl 2.22 Å, order 0.81"], "charge_on_the_first_reactants_atoms_e": -0.17}]}], "rates": {"°C": [100, 200, 300, 400], "log10_rate_constant_cm3_per_molecule_and_s": {"ωB97M-V": [-24.7, -22.1, -20.4, -19.2], "PW6B95-D3(BJ)": [-24.2, -21.7, -20.1, -19.0], "PBE0-D3(BJ)": [-23.5, -21.2, -19.7, -18.6], "r²SCAN-D4": [-23.6, -21.3, -19.7, -18.6], "CCSD(T)": [-25.0, -22.4, -20.7, -19.4], "range": [1.5, 1.2, 1.0, 0.8]}, "ωB97M-V_log10_chance_per_collision": [-15.1, -12.6, -11.0, -9.8], "ωB97M-V_limited_at_300_°C_by": "a saddle", "ωB97M-V_tunnelling_factor_at_the_highest_saddle": [1.1, 1.1, 1.0, 1.0]}, "run_times": ["search over shapes, conformers and spins, with the learned potential OrbMol-v2, 4 runs (4 to 5 atoms): 10 to 15 s each on 4 vCPUs (AMD EPYC, Intel Xeon).", "ωB97X-D3(BJ) relaxations and vibrations, and single points in four functionals, in PySCF (4 atoms): 74 s on 8 vCPUs (AMD EPYC).", "ωB97X-D3(BJ) relaxations and vibrations, and single points in four functionals, in PySCF, 3 runs (4 to 5 atoms): 24 to 82 s each on 4 vCPUs (AMD EPYC).", "search for a reaction's path, with the learned potential OrbMol-v2, 2 runs (9 atoms): 155 to 412 s each on 16 vCPUs (AMD EPYC).", "ωB97X-D3(BJ) saddle search and vibrations, and single points in four functionals, in PySCF (9 atoms): 1,645 s on 8 vCPUs (AMD EPYC).", "ωB97X-D3(BJ) relaxation of a complex, its vibrations, and single points in four functionals, in PySCF (9 atoms): 492 s on 8 vCPUs (AMD EPYC).", "CCSD(T) in a triple-zeta basis, and MP2 in that and a quadruple-zeta one, in PySCF (9 atoms): 832 s on 16 vCPUs (AMD EPYC).", "CCSD(T) in a triple-zeta basis, and MP2 in that and a quadruple-zeta one, in PySCF (4 atoms): 120 s on 8 vCPUs (AMD EPYC).", "CCSD(T) in a triple-zeta basis, and MP2 in that and a quadruple-zeta one, in PySCF, 3 runs (4 to 5 atoms): 41 to 58 s each on 4 vCPUs (AMD EPYC)."]}